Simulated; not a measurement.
{"formula": "Zr2MnIr3", "space_group": "R-3m", "property": "Bader charges", "method": {"name": "r²SCAN, with Bader's analysis of the density", "program": "our DFT code", "known_error": "In our tests on over 100 crystals, our DFT code's and VASP's mean charges of an element differed by 0.01 e in the median, and by about 0.3 e at most, in perchlorates, where our DFT code's match a calculation with all the electrons."}, "notes": ["A Bader charge is not an oxidation state: in a salt it's usually smaller, and in an alloy it also counts how the atoms share the space.", "Our own script averages the atoms' charges, and gives any maximum of the density on a bond between two like atoms of a non-metal or metalloid to those atoms.", "Electrons between the atoms, as in an electride, count as an atom's unless the density has a maximum there.", "The values leave out spin–orbit coupling.", "The remaining notes are on the crystal's structure and ground state.", "r²SCAN can give a metal moments that are too large, or that the real one lacks, and can choose the wrong order."], "structure": {"cell": {"a": 5.335, "c": 12.042}, "sites": [["Zr", "6c", 0, 0, 0.3726], ["Mn", "3a", 0, 0, 0], ["Ir", "9d", 0.5, 0, 0.5]], "relaxed_in": "r²SCAN", "starting_structure": "a guess, made by putting other elements into another crystal's structure, and relaxing or resizing it with learned potentials"}, "values": {"mean_charges_e": {"Zr": 1.67, "Mn": 0.58, "Ir": -1.31}, "mean_basin_volumes_Å3": {"Zr": 13.6, "Mn": 10.9, "Ir": 20.3}}, "ground_state": {"method": "r²SCAN", "program": "our DFT code", "energy_above_hull_meV_per_atom": 46, "magnetic_order": "antiferromagnetic"}, "run_times": {"this_property": ["Our DFT code, r²SCAN single point with Bader charges (12 atoms, 500 k-points, spin-polarised): 47 s on 16 vCPUs (AMD EPYC)."]}}